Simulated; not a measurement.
{"reaction": "Si(CH3)3(NHSi(CH3)3) + Si(OH)3(Si(OH)3) → Si(CH3)3(Si(OH)3) + Si(CH3)3(NHSi(OH)3)", "site": "Si(OH)3(Si(OH)3) stands for an oxygen vacancy, which is an Si–Si bond. The surface is silica.", "what": "Exchange. It breaks Si–N and Si–Si, and makes Si–Si and Si–N.", "about": "In area-selective deposition, unwanted growth often starts at a few sites or flaws of the surface that should stay bare. This is one first reaction at such a site, of a precursor, a fragment of one, an inhibitor, a co-reactant or a by-product. The second reactant is a small molecule that stands for one site of a surface, and its other groups only cap the bonds that would go on into the solid. It's free in the gas, so it lacks the solid's stiffness, crowding and neighbouring sites, and a cap that bends round and binds can set a value or a trend. Each molecule is taken as a monomer, though some dimerise, as many of Al's do. The entropies and rates are those of two free molecules, so they don't give a chance of sticking to a surface. The reaction was listed by rule, so the same pair may react faster in another way, and its molecules may never have been made. A complex may be held by a cap, and needn't be the lowest. Formulas show which atoms were joined at the start, and no multiple bonds.", "method": {"program": "PySCF 2.15.1, in Gaussian basis sets with density fitting. Elements beyond Kr have scalar-relativistic core potentials, and lighter ones no relativity.", "search": "The learned potential OrbMol-v2 searched each molecule's shapes, conformers and spins. It sought the path from random guesses with the bonds half made, and by drawing the free molecules together, and followed each saddle down on both sides. Isomers of one complex are taken to interconvert freely.", "structures": "The lowest few forms of each molecule and the lowest path's saddles were relaxed in ωB97X-D3(BJ), in def2-TZVP with def2-SVP on C and H. So were that path's intermediates, and the reactants' complex and the deepest one where the potential binds them by over 34 kJ/mol, in one whole spin. That functional also gave the harmonic vibrations (by finite differences), the dipoles, the Mayer bond orders and the Hirshfeld charges, whose free atoms are spherical, spin-restricted Hartree–Fock ones.", "energies": "Single points on those structures in def2-TZVPD, with no counterpoise correction. ωB97M-V is the main method, and each molecule has the spin that is lowest in it. Open shells are unrestricted, and so is a singlet saddle, pair's complex or molecule with a partly filled d shell, where ωB97X-D3(BJ) finds that lower. Those states were tested for stability only in that functional, from which the others start. The d⁰ molecules of Cr, Ru and Os were tested too, unless a doubt says otherwise, but are taken as open shells only where all four functionals prefer that by 8 kJ/mol or more, since exact exchange favours it. Other singlet molecules are restricted and untested. r²SCAN has no exact exchange, and usually puts barriers too low. Spin–orbit coupling is left out, but for the levels of free O, OH and halogen atoms, which are from separate first-order PBE0 runs in our DFT code.", "thermal_terms": "Ideal gases at 1 bar, of rigid rotors with unscaled harmonic vibrations, each in one conformer. The entropy of modes under about 100 cm⁻¹ is damped by Grimme's formula. All the methods share these terms.", "rates": "Transition-state theory from the free reactants over each saddle, with Eckart's tunnelling. That is in series with their meeting, as hard spheres 5 Å across, and with the products' parting, by detailed balance with such a meeting (or for a single product, with its falling apart at kT/h). They're forward rates, in the limit of high pressure, with any complex in a steady state. An error of 10 kJ/mol changes one eightfold at 300 °C. The shared entropies' error can be tenfold too, and isn't in the spread."}, "known_errors": ["Against measurements on small molecules, ωB97M-V missed three of our five marks. Its reaction enthalpies are off by 7 kJ/mol on average (8%) in 27 cases with no transition metal, which passed, and by 20 (24%) in 14 with one, which missed. Its 16 rates of abstraction are off threefold on average, which passed. Its 12 other rates are off twentyfold, and their changes between like cases by 106%, which missed. The worst are its only two of transition metals: Ti(NMe2)4 with NH3 is ten million times too slow, for no known reason, and Fe(CO)4 with H2, which changes spin, 20,000 times too fast. Its 20 activation energies are off by 7 kJ/mol (42%), which missed. In that order CCSD(T), which lacks that Ti case, is off by 6%, 16%, elevenfold, eightfold and 21%. Four more cases have no calculated rate. Nearly all the rates are of silanes and germanes, and none is of Mo, W, Ru, Rh or Ir, nor of an exchange between centres, a silylation, an addition to an oxo or a transfer of O.", "In 47 random cases with a rate, most of them small, a separate search from other random starts gave one over ten times higher in 1 (2%), by 300,000 times, and over ten times lower in 2.", "DFT refines only the potential's lowest saddle for a stage, unless that fails. ", "No site's model was checked against a measurement on a surface. So a small difference between two sites may be chance."], "molecules": {"Si(CH3)3(NHSi(CH3)3)": {"spin": "singlet", "reacting_bonds": ["Si–N 1.73 Å, order 1.08"], "charges_e": ["Si +0.42"], "dipole_D": 0.46, "symmetry_number": 2}, "Si(OH)3(Si(OH)3)": {"spin": "singlet", "reacting_bonds": ["Si–Si 2.32 Å, order 0.88"], "charges_e": ["Si +0.42"], "dipole_D": 0.12, "symmetry_number": 2}, "Si(CH3)3(Si(OH)3)": {"spin": "singlet", "reacting_bonds": ["Si–Si 2.32 Å, order 0.89"], "charges_e": ["Si +0.29"], "dipole_D": 1.28, "symmetry_number": 1}, "Si(CH3)3(NHSi(OH)3)": {"spin": "singlet", "reacting_bonds": ["Si–N 1.70 Å, order 1.16"], "charges_e": ["Si +0.54"], "dipole_D": 1.17, "symmetry_number": 1}}, "reaction_enthalpy_at_298_K_kJ_mol": {"ωB97M-V": -16.8, "PW6B95-D3(BJ)": -17.0, "PBE0-D3(BJ)": -18.7, "r²SCAN-D4": -18.8, "range": "2.0 kJ/mol, 11% of their mean size", "signs": "agree"}, "of_which_zero_point_kJ_mol": -0.3, "reaction_entropy_at_298_K_J_mol_K": 21.2, "ωB97M-V_reaction_free_energy_at_1_bar_kJ_mol": {"100 °C": -24.4, "200 °C": -26.1, "300 °C": -27.8, "400 °C": -29.4}, "paths": [{"whole_spin": "singlet", "tries": 272, "path": "The lowest found. A lower one may exist.", "stages": [{"saddle_between": "the reactants' complex and the products' complex, by descents on the potential, whose saddle is like this one", "imaginary_mode_cm-1": "62i", "enthalpy_over_the_free_reactants_at_298_K_kJ_mol": {"ωB97M-V": 102.0, "PW6B95-D3(BJ)": 98.9, "PBE0-D3(BJ)": 105.3, "r²SCAN-D4": 113.2, "range": "14.3 kJ/mol, 14% of their mean size", "signs": "agree"}, "of_which_zero_point_kJ_mol": 18.6, "entropy_at_298_K_J_mol_K": -259.1, "parting": ["Si–N 1.90 Å, order 0.73", "Si–Si 3.23 Å, order 0.12"], "forming": ["Si–Si 2.94 Å, order 0.50", "Si–N 1.81 Å, order 0.82"], "charge_on_the_first_reactants_atoms_e": 0.2, "structure_Å": "C 0.00 0.00 0.00; H -0.59 -0.63 -0.68; H 1.00 -0.46 0.06; H -0.46 -0.03 0.99; Si 0.26 1.75 -0.62; C 1.25 2.81 0.57; H 1.00 2.56 1.62; H 1.08 3.88 0.42; H 2.32 2.61 0.42; C 1.58 1.51 -1.98; H 1.91 2.48 -2.40; H 2.47 1.04 -1.54; H 1.27 0.88 -2.83; N -0.99 2.46 -1.87; H -0.41 2.65 -2.69; Si -2.21 1.25 -2.55; C -1.23 -0.06 -3.44; H -0.56 -0.65 -2.81; H -0.63 0.38 -4.26; H -1.95 -0.75 -3.91; C -3.28 0.52 -1.22; H -3.95 1.26 -0.78; H -3.90 -0.26 -1.70; H -2.71 0.05 -0.41; C -3.22 2.14 -3.84; H -3.83 1.39 -4.36; H -3.89 2.89 -3.40; H -2.58 2.64 -4.58; O -0.91 4.99 -0.46; H -1.06 4.84 0.50; Si -1.75 4.06 -1.49; O -1.58 4.73 -2.97; H -1.68 5.68 -3.02; O -3.32 3.87 -1.15; H -3.55 3.53 -0.26; Si -1.78 2.52 1.35; O -1.41 4.06 2.08; H -0.61 4.06 2.62; O -1.49 1.43 2.60; H -1.96 1.57 3.43; O -3.48 2.77 1.29; H -3.83 3.30 2.02"}], "lowest_complexes_found": [{"what": "the products' complex", "enthalpy_over_the_free_reactants_at_298_K_kJ_mol": {"ωB97M-V": -71.1, "PW6B95-D3(BJ)": -69.5, "PBE0-D3(BJ)": -76.9, "r²SCAN-D4": -75.3, "range": "7.4 kJ/mol, 10% of their mean size", "signs": "agree"}, "entropy_at_298_K_J_mol_K": -192.7, "parting": ["Si–N 4.70 Å, order 0.00", "Si–Si 4.29 Å, order 0.00"], "forming": ["Si–Si 2.33 Å, order 0.89", "Si–N 1.70 Å, order 1.17"], "charge_on_the_first_reactants_atoms_e": -0.05}, {"what": "the reactants' complex", "enthalpy_over_the_free_reactants_at_298_K_kJ_mol": {"ωB97M-V": -45.1, "PW6B95-D3(BJ)": -43.1, "PBE0-D3(BJ)": -51.4, "r²SCAN-D4": -48.5, "range": "8.3 kJ/mol, 18% of their mean size", "signs": "agree"}, "entropy_at_298_K_J_mol_K": -190.0, "parting": ["Si–N 1.75 Å, order 0.98", "Si–Si 2.33 Å, order 0.88"], "forming": ["Si–Si 4.40 Å, order 0.00", "Si–N 4.01 Å, order 0.00"], "charge_on_the_first_reactants_atoms_e": 0.04}]}], "rates": {"°C": [100, 200, 300, 400], "log10_rate_constant_cm3_per_molecule_and_s": {"ωB97M-V": [-34.2, -31.0, -28.9, -27.4], "PW6B95-D3(BJ)": [-33.8, -30.6, -28.6, -27.1], "PBE0-D3(BJ)": [-34.7, -31.3, -29.2, -27.6], "r²SCAN-D4": [-35.8, -32.2, -29.9, -28.2], "range": [2.0, 1.6, 1.3, 1.1]}, "ωB97M-V_log10_chance_per_collision": [-24.6, -21.4, -19.4, -17.9], "ωB97M-V_limited_at_300_°C_by": "a saddle", "ωB97M-V_tunnelling_factor_at_the_highest_saddle": [1.0, 1.0, 1.0, 1.0]}, "run_times": ["search over shapes, conformers and spins, with the learned potential OrbMol-v2 (28 atoms): 100 s on 16 vCPUs (AMD EPYC).", "ωB97X-D3(BJ) relaxations and vibrations, and single points in four functionals, in PySCF, 3 runs (14 to 28 atoms): 511 to 2,268 s each on 8 vCPUs (AMD EPYC, Intel Xeon).", "search over shapes, conformers and spins, with the learned potential OrbMol-v2, 3 runs (14 to 22 atoms): 56 to 116 s each on 4 vCPUs (AMD EPYC, Intel Xeon).", "ωB97X-D3(BJ) relaxations and vibrations, and single points in four functionals, in PySCF (22 atoms): 1,698 s on 16 vCPUs (AMD EPYC).", "search for a reaction's path, with the learned potential OrbMol-v2, 2 runs (42 atoms): 4,345 to 4,792 s each on 16 vCPUs (AMD EPYC).", "ωB97X-D3(BJ) saddle search and vibrations, and single points in four functionals, in PySCF (42 atoms): 11,382 s on 32 vCPUs (AMD EPYC).", "ωB97X-D3(BJ) relaxation of a complex, its vibrations, and single points in four functionals, in PySCF, 2 runs (42 atoms): 9,594 to 14,519 s each on 32 vCPUs (AMD EPYC, Intel Xeon)."]}